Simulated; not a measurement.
{"formula": "Sc3MnIn3Ge2", "space_group": "P-62m", "property": "magnetocrystalline anisotropy and orbital moments", "method": {"name": "r²SCAN with spin–orbit coupling, in the projected form, by second variation, summed by tetrahedra", "program": "dft", "known_error": "On 20 ferromagnetic metals in our tests, given their measured structures and orders, it had the measured easy direction for 16 and the anisotropy constant within a factor of two for 10, but another order can reverse its sign. r²SCAN has no unique form for spins that can tilt. On 60 random magnets with small cells, in the DFT code but with smearing, older PAW data and coarser k-meshes, the spin–orbit part in its multicollinear form, which we trust less, differed from the projected form's by a median of 21%, and had the other sign for 6. In the projected form, second variation came within 10% of self-consistent runs for 56 of the 58 of those that had both."}, "notes": ["The anisotropy is for 0 K, and includes the dipolar energy. We haven't tested the orbital moments against measurements.", "The remaining notes are on the crystal's structure and ground state.", "r²SCAN can give a metal moments that are too large, or that the real one lacks, and can choose the wrong order."], "values": {"anisotropy_constant_MJ_per_m3": 0.25, "anisotropy_energy_meV_per_magnetic_atom": 0.29, "easy_axis": "c", "direction_is_clear_of_the_k_point_error": true, "orbital_moments_μB": {"spins along c": {"Sc": -0.003, "Mn": 0.01}, "spins along a": {"Sc": 0.0, "Mn": 0.015}}}, "structure": {"cell": {"a": 7.198, "c": 4.03}, "sites": [["Sc", "3f", 0.4081, 0, 0], ["Mn", "1a", 0, 0, 0], ["In", "3g", 0.7477, 0, 0.5], ["Ge", "2d", "1/3", "2/3", 0.5]], "relaxed_in": "r²SCAN", "starting_structure": "a guess, made by putting other elements into a known structure and scaling its cell"}, "ground_state": {"method": "r²SCAN", "program": "dft", "energy_above_hull_meV_per_atom": 120, "magnetic_order": "antiferromagnetic"}, "notes_on_the_results": {"notes": ["In the calculated order, spins are opposed in all of the Mn–Mn pairs at 4.03 Å. The real crystal's pattern can be another.", "Spin–orbit coupling is added to the collinear state by second variation. In r²SCAN the spin moments within atomic spheres are Sc ±0.11, Mn ±3.36 μB.", "The easy axis is c. Spins at right angles to it, along a, cost 0.285 meV per magnetic atom more, so K = 0.253 MJ/m³, to within about 0.005 from the k-points and how they are summed.", "In meV per magnetic atom, the energy along a less that along c is made of +0.312 from spin–orbit coupling in second variation with smearing, −0.011 from removing the smearing and −0.016 from the dipolar fields between the atoms (without a sample's shape). Half the change in each element's spin–orbit energy is Sc +0.016, Mn +0.132, In +0.154, Ge +0.008. That splits what two elements cause together equally between them, and would add up to the first part if second order were exact.", "Orbital moments are means over a site's atoms, projected on orthogonalised (Löwdin) atomic orbitals, in second variation, and positive where parallel to the atom's spin.", "The dipolar part is summed over the spin density of the run without spin–orbit coupling. It leaves out each atom's field on itself, taking an atom to be all the points that lie nearest to it.", "In its projected form, r²SCAN sees the spin density only along the direction that is being tested, so a tilt of the spins away from that direction has no exchange field.", "The finest k-mesh has 1,080 points. The directions' energies are summed on it by tetrahedra, which have no smearing but converge more slowly with the k-mesh. The density, the spin and orbital moments and the elements' shares have a Gaussian smearing of 0.1 eV. The PAW data and the cutoff, of 528 eV, are the defaults of the DFT code."]}, "run_times": {"this_property": ["r²SCAN single point (18 atoms, 135 k-points, spin-polarised): 67 s on 4 vCPUs (Intel Xeon).", "NumPy and SciPy, dipolar sum over the spin density: 16 s on 4 vCPUs (Intel Xeon).", "r²SCAN single point with force-theorem magnetic anisotropy, continued from the converged state (18 atoms, 135 k-points, 1,080-point k-mesh for the non-self-consistent bands, spin-polarised): 18 min on 4 vCPUs (Intel Xeon).", "Together these used 76 vCPU-minutes."]}}